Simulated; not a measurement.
{"formula": "FrRb2H3", "space_group": "P-3m1", "property": "Bader charges", "method": {"name": "r²SCAN+rVV10, with Bader's analysis of the density", "program": "our DFT code", "known_error": "In our tests on over 100 crystals, our DFT code's and VASP's mean charges of an element differed by 0.01 e in the median, and by about 0.3 e at most, in perchlorates, where our DFT code's match a calculation with all the electrons."}, "notes": ["A Bader charge is not an oxidation state: in a salt it's usually smaller, and in an alloy it also counts how the atoms share the space.", "Our own script averages the atoms' charges, and gives any maximum of the density on a bond between two like atoms of a non-metal or metalloid to those atoms.", "The values leave out spin–orbit coupling.", "The remaining notes are on the crystal's structure and ground state.", "Nearly all the compounds of Fr from which the hull is built are copies of like elements' compounds, so a missing competing phase is likelier than usual.", "The gap in r²SCAN+rVV10 is typically 20 to 30% too narrow, by our tests."], "structure": {"cell": {"a": 4.307, "c": 10.609}, "sites": [["Fr", "1a", 0, 0, 0], ["Rb", "2d", "1/3", "2/3", 0.3414], ["H", "1b", 0, 0, 0.5], ["H", "2d", "1/3", "2/3", 0.8148]], "relaxed_in": "r²SCAN+rVV10", "starting_structure": "a guess, made by putting other elements into another crystal's structure, with its cell estimated from like compounds, by learned potentials and a fit to DFT's volumes"}, "values": {"mean_charges_e": {"Fr": 0.75, "Rb": 0.78, "H": -0.77}, "mean_basin_volumes_Å3": {"Fr": 45.1, "Rb": 32.1, "H": 20.4}}, "ground_state": {"method": "r²SCAN+rVV10", "program": "our DFT code", "energy_above_hull_meV_per_atom": 6, "magnetic_order": "none"}, "run_times": {"this_property": ["Our DFT code, r²SCAN+rVV10 single point with Bader charges (6 atoms, 243 k-points): 14 s on 4 vCPUs (Intel Xeon)."]}}